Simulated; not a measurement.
{"material": "P6₃/mcm Hf₅Ge₃(10-10) on Cmc2₁ Bi₂GeO₅(110)", "family": "metals on semiconductors and insulators", "design": {"substrate": "Bi2GeO5", "film": "Hf5Ge3", "fit": 1}, "method": "One abrupt interface between two stoichiometric slabs in vacuum, at 0 K, with the film strained to the substrate. Indices are on the axes of each space group's standard setting. Each crystal was relaxed beforehand in r²SCAN+rVV10 in VASP. The learned potential PET-MAD ranked its faces and endings, and with D3 chose the arrangement, and but for magnetic metals and some other magnets set the film's thinning and inner displacements and each slab's far face, which DFT holds as they are. r²SCAN+rVV10 in our DFT code (PAW, 480 eV, dipole correction) relaxed up to 6 Å on each side of the interface, and the same atoms of each slab alone, for up to three pairs of endings. The values are those of the pair with the highest work of separation less the cost of its two cuts, which is the potential's less what the bare slabs gain in DFT. Band edges are those of the unstrained bulk crystals in HSE06, plus any spin–orbit shift, lined up by the atoms' potentials in each slab's middle, and followed to the interface along any field there. The spin–orbit shifts of Bi₂GeO₅ are HSE06's own, on that build. They're how far the whole zone's edges move, against the mean potential, when the coupling is turned on.", "check_against_measurements": {"summary": "The barriers were compared with published measurements on 249 pairs, whatever face was measured and with a pair's two barriers related by its measured gap, and were 0.45 eV off for electrons and 0.53 for holes (root mean square), with the largest misses on wide gaps. Their differences between two substrates under one metal beat predicting none, though for electrons only narrowly without the gaps of over 5 eV, but those between two metals on one substrate didn't: they were 0.44 eV off against 0.38, though 70% of those measured at 0.2 eV or more had the right sign. The works were compared with those of 62 pairs, mostly from liquid drops on ceramics or glass and then raised by 28% (the median by which the solid metals' calculated surface energies exceed their liquids' measured surface tensions), and were 0.76 J/m² too high on average, most of all on nitrides, SiC and diamond, and their differences were worse than predicting none (1.04 against 0.54 J/m²). The dipole is unchecked. Where two metals' barriers were calculated to differ by 0.65 eV or more, the measured difference was typically a third of that, so a ranking of metals is the calculation's, and may not hold in real contacts. The 25 electron barriers that were calculated at 0.6 eV or less, with 1.5 eV or more for holes, were 0.5 eV too low on average. About a fifth of the library was added after this comparison: most of its magnets, ordered alloys and semimetals, every crystal of over 24 atoms, and those with Pr, Nd or a noble gas. Eleven electron barriers with those metals, seven of them Cr's, were then 0.77 eV off, or 0.43 without Cr on BN, which was 2.2 eV too low. Three more were stopped unfinished.", "properties": {"electron barrier": {"bar": "missed, with an error in a change of substrate of 0.63 eV, against a bar of 0.40 and 1.31 for predicting no change", "least_change_taken_as_resolved": "0.65 eV"}, "hole barrier": {"bar": "missed, with an error in a change of substrate of 0.80 eV, against a bar of 0.40 and 1.71 for predicting no change", "least_change_taken_as_resolved": "0.8 eV"}}, "failed": {"a barrier's change between two metals on one substrate": "an error of 0.44 eV, against a bar of 0.40 and 0.38 for predicting no change", "work of separation": "an error in a change of 1.04 J/m², against a bar of 0.45 and 0.54 for predicting no change"}}, "known_limit": "Against measurements of liquid metals on crystals with a gap, this method's works of separation did worse than predicting no change. They are those of ideal, clean faces, and can be many times the measured ones, above all on diamond, SiC and nitrides. Our DFT code often warns that a k-mesh, which is shifted off Γ, lacks the crystal's symmetry. For 107 bulk crystals with that warning, the HSE06 gaps were within 0.1 eV of VASP's. Its effect on the slabs is untested.", "warnings": ["Nothing tests how far the two crystals would react in time, or whether this interface could be grown. Other faces, endings or oxygen contents can give very different values."], "caution": "Some of these results are doubtful; see the notes after them.", "substrate": {"formula": "Bi2GeO5", "space_group": "Cmc2_1", "lattice_lengths_A": [15.671, 5.484, 5.356], "face": "(110)", "cells_in_the_ending": 1, "outer_planes_before_relaxing": "BiO, O₃ at 1.0 Å, Ge at 1.3 Å, BiO at 1.8 Å", "on_the_relaxed_bare_face": "each element's outermost atom lies at a depth of 0.0 Å for Bi, 0.4 Å for O and 1.7 Å for Ge", "hse06_gap_eV": 3.43, "r2scan_rvv10_gap_without_spin_orbit_coupling_eV": 2.92, "spin_orbit_coupling_included": true, "bare_ionisation_energy_eV": 6.01, "bare_electron_affinity_eV": 2.57}, "film": {"formula": "Hf5Ge3", "space_group": "P6_3/mcm", "lattice_lengths_A": [7.929, 7.929, 5.502], "face": "(10-10)", "cells_in_the_ending": 1, "outer_planes_before_relaxing": "Ge₂, Hf₂ at 0.4 Å, Hf₂ at 0.9 Å, Hf₂Ge₂ at 2.7 Å", "on_the_relaxed_bare_face": "each element's outermost atom lies at a depth of 0.0 Å for Ge and 0.4 Å for Hf", "note": "The lattice lengths are the unstrained crystal's, and the bare levels the strained film's.", "bare_work_function_eV": 4.48}, "fit": "1 cell of Hf₅Ge₃(10-10) on 1 of Bi₂GeO₅(110), with [0001] along [001], in 44.5 Å² and 96 atoms; the film is strained by +4.7% and −2.6% in the plane and −1.1% along its normal", "values": {"electron_barrier_eV": 0.52, "hole_barrier_eV": 2.91, "work_of_separation_J_per_m2": 3.47, "shortest_distance_across_A": 1.88, "interface_dipole_eV": 1.38}, "standard_errors": {"electron_barrier_eV": 0.21, "hole_barrier_eV": 0.21, "interface_dipole_eV": 0.12, "shortest_distance_across_A": 0.08}, "definitions": {"electron_barrier_eV": "The substrate's conduction edge less the Fermi level.", "hole_barrier_eV": "The Fermi level less the substrate's valence edge.", "work_of_separation_J_per_m2": "The energy to part the interface into two relaxed slabs, with the film still strained.", "shortest_distance_across_A": "The shortest distance between an atom of the substrate and one of the film.", "interface_dipole_eV": "How far joining raises the film's levels against the substrate's, from where a common vacuum level puts them.", "standard_errors": "Rough allowances for tied endings, a field in a slab, charge in r²SCAN's bands or a semimetal's gap on the k-mesh. They aren't statistical, and leave out the method's own error."}, "search": ["the learned potential PET-MAD, with D3's dispersion, relaxed 30 placings of 3 pairs of endings, and has a work of separation of 2.06 J/m² for this one", "Bi₂GeO₅ ends, before relaxing and in one cell of its face, in BiO, O₃ at 1.0 Å, Ge at 1.3 Å, BiO at 1.8 Å", "Hf₅Ge₃ ends, before relaxing and in one cell of its face, in Ge₂, Hf₂ at 0.4 Å, Hf₂ at 0.9 Å, Hf₂Ge₂ at 2.7 Å"], "other_endings": ["in the same DFT with Hf₅Ge₃ ending in Hf₂, Hf₂ at 0.6 Å, Ge₂ at 0.9 Å, Ge₂ at 2.5 Å, which ranks 0.07 J/m² behind: electron barrier 0.10 eV, hole barrier 3.34 eV, dipole +1.15 eV and work of separation 3.46 J/m², with a bare work function of 3.82 eV for Hf₅Ge₃ and Hf–O nearest across (its joined cell's furthest atom, of O, moved 3.01 Å; less sure, for a rearranged joined cell and the start of a reaction or of mixing)", "in the same DFT with Hf₅Ge₃ ending in Hf₂Ge₂, Hf₂ at 1.7 Å, Hf₂ at 2.3 Å, Ge₂ at 2.7 Å, which ranks 1.36 J/m² behind: electron barrier 0.72 eV, hole barrier 2.71 eV, dipole +0.48 eV and work of separation 2.20 J/m², with a bare work function of 3.77 eV for Hf₅Ge₃ and Hf–O nearest across (its joined cell's furthest atom, of O, moved 1.20 Å)", "another pair of endings ties with the first, in this ranking or in the potential's alone, so its values could have come first"], "bonding": "shortest distance across 1.88 Å (Hf–O, the film's atom first); contacts within 1.17 times their covalent radii and 0.7 Å of both atoms' shortest: Hf–O 15.7 per nm² at 1.88–2.07 Å, Ge–Bi 4.5 per nm² at 2.83–2.96 Å, Hf–Bi 2.2 per nm² at 3.24 Å", "structure": {"cell_A": [[5.356, 0.0, 0.0], [0.0, 8.301, 0.0], [0.0, 0.0, 48.0]], "symbols": "Bi O O O O Ge Bi O O Bi Ge O O O O Bi Bi O O O O Ge Bi O O Bi Ge O O O O Bi Bi O O O O Ge Bi O O Bi Ge O O O O Bi Bi O O O O Ge Bi O O Bi Ge O O O O Bi Ge Ge Hf Hf Hf Hf Hf Hf Ge Ge Hf Hf Hf Hf Ge Ge Ge Ge Hf Hf Hf Hf Hf Hf Ge Ge Hf Hf Hf Hf Ge Ge", "substrate_atoms": 64, "positions_from_the_learned_potential_A": [[4.97, 4.07, 7.17], [3.48, 5.55, 7.54], [3.79, 2.5, 7.75], [0.7, 3.33, 8.78], [3.19, 8.28, 8.85], [2.99, 6.58, 8.86], [5.09, 1.25, 8.97], [1.25, 6.26, 9.16], [3.91, 5.92, 10.26], [2.48, 3.51, 10.25], [0.28, 6.04, 10.65], [0.79, 4.55, 11.35], [4.15, 1.88, 10.77], [1.45, 1.79, 10.97], [0.46, 7.4, 11.7], [2.66, 0.08, 11.84], [5.35, 2.53, 12.52], [3.13, 3.69, 12.55], [4.14, 0.83, 13.41], [1.46, 0.8, 13.51], [3.13, 6.56, 13.55], [2.84, 4.87, 13.79], [0.02, 7.51, 14.19], [1.13, 4.69, 14.29], [3.81, 4.37, 15.22], [2.69, 1.54, 15.32], [0.17, 4.19, 15.73], [0.45, 2.5, 15.96], [4.14, 8.26, 16.01], [1.46, 8.22, 16.1], [0.45, 5.37, 16.96], [2.69, 6.51, 17.06], [0.02, 0.73, 17.63], [3.13, 1.88, 17.73], [4.14, 7.32, 18.58], [1.46, 7.29, 18.68], [3.13, 4.75, 18.73], [2.84, 3.06, 18.96], [0.02, 5.7, 19.37], [1.13, 2.88, 19.47], [3.81, 2.55, 20.4], [2.69, 8.03, 20.49], [0.17, 2.38, 20.9], [0.45, 0.69, 21.13], [4.14, 6.45, 21.18], [1.46, 6.41, 21.28], [0.55, 3.46, 22.19], [2.54, 4.57, 22.37], [5.34, 7.32, 22.69], [3.14, 0.21, 22.86], [4.02, 5.7, 24.02], [1.36, 5.48, 23.96], [3.14, 3.02, 24.02], [2.91, 1.34, 24.15], [5.26, 4.43, 25.3], [1.29, 0.87, 24.77], [3.99, 0.6, 25.41], [2.62, 6.67, 25.39], [0.21, 0.76, 26.16], [0.24, 7.91, 27.59], [4.09, 5.81, 26.72], [1.38, 5.45, 26.77], [0.39, 2.16, 27.15], [2.92, 3.26, 27.4], [2.72, 5.16, 40.83], [0.04, 0.13, 40.82], [4.06, 2.66, 40.41], [1.38, 2.64, 40.41], [0.04, 5.76, 39.88], [2.72, 7.83, 39.87], [2.72, 4.66, 38.14], [0.05, 0.65, 38.14], [2.72, 1.67, 38.15], [0.04, 3.63, 38.15], [2.73, 7.82, 36.46], [0.05, 5.79, 36.47], [4.06, 2.65, 35.86], [1.39, 2.65, 35.86], [0.05, 0.12, 35.5], [2.72, 5.19, 35.5], [2.73, 1.04, 33.99], [0.04, 4.27, 33.99], [4.06, 6.8, 33.63], [1.39, 6.8, 33.63], [0.05, 1.64, 32.9], [2.72, 3.69, 33.1], [2.72, 0.38, 31.37], [0.06, 4.87, 31.47], [2.73, 5.82, 31.26], [0.06, 7.67, 31.2], [2.66, 3.26, 30.19], [0.13, 1.3, 29.17], [4.12, 6.51, 28.69], [1.41, 6.33, 28.67], [5.23, 3.96, 29.1], [2.84, 0.66, 28.71]], "relaxed_positions_A": [[4.97, 4.07, 7.17], [3.48, 5.55, 7.54], [3.79, 2.5, 7.75], [0.7, 3.33, 8.78], [3.19, 8.28, 8.85], [2.99, 6.58, 8.86], [5.09, 1.25, 8.97], [1.25, 6.26, 9.16], [3.91, 5.92, 10.26], [2.48, 3.51, 10.25], [0.28, 6.04, 10.65], [0.79, 4.55, 11.35], [4.15, 1.88, 10.77], [1.45, 1.79, 10.97], [0.46, 7.4, 11.7], [2.66, 0.08, 11.84], [5.35, 2.53, 12.52], [3.13, 3.69, 12.55], [4.14, 0.83, 13.41], [1.46, 0.8, 13.51], [3.13, 6.56, 13.55], [2.84, 4.87, 13.79], [0.02, 7.51, 14.19], [1.13, 4.69, 14.29], [3.81, 4.37, 15.22], [2.69, 1.54, 15.32], [0.17, 4.19, 15.73], [0.45, 2.5, 15.96], [4.14, 8.26, 16.01], [1.46, 8.22, 16.1], [0.45, 5.37, 16.96], [2.69, 6.51, 17.06], [0.02, 0.73, 17.63], [3.13, 1.88, 17.73], [4.14, 7.32, 18.58], [1.46, 7.29, 18.68], [3.13, 4.75, 18.73], [2.84, 3.06, 18.96], [0.02, 5.7, 19.37], [1.13, 2.88, 19.47], [3.81, 2.55, 20.4], [2.69, 8.03, 20.49], [0.17, 2.38, 20.9], [0.45, 0.69, 21.13], [4.14, 6.45, 21.18], [1.46, 6.41, 21.28], [0.52, 3.53, 22.15], [2.74, 4.67, 22.15], [5.36, 7.24, 22.79], [3.19, 0.01, 22.86], [4.21, 5.48, 23.72], [1.57, 5.28, 23.86], [3.42, 2.87, 23.5], [2.96, 1.28, 24.05], [5.37, 3.74, 24.44], [1.26, 1.41, 24.5], [4.03, 1.03, 25.42], [2.79, 5.96, 25.56], [0.35, 0.27, 25.72], [-0.06, 7.37, 28.87], [2.56, 6.49, 28.29], [0.6, 5.28, 26.39], [0.62, 1.32, 27.21], [3.2, 3.3, 27.75], [2.22, 5.4, 41.74], [-0.45, 0.36, 41.73], [3.57, 2.89, 41.32], [0.89, 2.88, 41.31], [-0.45, 6.0, 40.79], [2.22, 8.06, 40.78], [2.23, 4.89, 39.04], [-0.45, 0.89, 39.04], [2.23, 1.9, 39.06], [-0.45, 3.87, 39.05], [2.23, 8.05, 37.37], [-0.45, 6.03, 37.37], [3.57, 2.89, 36.76], [0.89, 2.89, 36.76], [-0.45, 0.35, 36.4], [2.23, 5.42, 36.4], [2.23, 1.27, 34.9], [-0.45, 4.5, 34.89], [3.57, 7.04, 34.54], [0.89, 7.04, 34.53], [-0.45, 1.89, 33.87], [2.23, 3.9, 33.95], [2.22, 0.64, 32.29], [-0.47, 5.06, 32.3], [2.21, 6.03, 32.2], [-0.42, 7.97, 32.22], [2.24, 3.61, 30.84], [0.15, 1.12, 29.02], [3.58, 6.92, 29.89], [0.83, 5.62, 28.24], [4.92, 3.86, 29.93], [2.77, 1.16, 29.76]], "largest_force_eV_per_A": 0.047}, "notes_on_the_results": {"warnings": ["The joined cell has rearranged, moving an atom of O in Bi₂GeO₅ by 3.1 Å and an atom of Hf in Hf₅Ge₃ by 2.2 Å, and another search could end elsewhere.", "The crystals have begun to react or mix, and the values include that. These atoms have lost at least half of their shortest bonds to their own crystal, and are bonded to the other: 1 O of Bi₂GeO₅ (from Ge to Hf), 1 O of Bi₂GeO₅ (from Bi to Hf), 1 Bi of Bi₂GeO₅ (from O to Ge) and 1 Hf of Hf₅Ge₃ (from Ge to O).", "The comparison with measurements had no search of the whole zone, and took every spin–orbit shift from r²SCAN, so it doesn't test how the edges of Bi₂GeO₅ are found here."]}, "run_times": ["structure search with the learned potential PET-MAD and D3 (96 atoms): 384 s on 16 vCPUs (AMD EPYC).", "r²SCAN+rVV10 potentials and edges of a bulk crystal in our DFT code (16 atoms): 19 s on 16 vCPUs (AMD EPYC).", "HSE06 band edges of a bulk crystal in our DFT code (16 atoms): 34 s on 16 vCPUs (Intel Xeon).", "r²SCAN+rVV10 relaxation of a slab in our DFT code, 7 runs (32 to 96 atoms): 68 to 2,061 s each on 16 vCPUs (Intel Xeon).", "r²SCAN+rVV10 single point of a slab in our DFT code, 7 runs (32 to 96 atoms): 47 to 567 s each on 16 vCPUs (Intel Xeon).", "HSE06 band edges of Bi₂GeO₅, at listed points and over the zone, in our DFT code (16 atoms): 24 s on 16 vCPUs (Intel Xeon).", "HSE06 band edges of Bi₂GeO₅ over the zone, without and with spin–orbit coupling, each started from r²SCAN, in our DFT code (16 atoms): 368 s on 16 vCPUs (Intel Xeon)."]}